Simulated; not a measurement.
{"formula": "EuGe2I6", "space_group": "C2/m", "property": "Bader charges", "method": {"name": "r²SCAN+rVV10, with Bader's analysis of the density", "program": "our DFT code", "known_error": "In our tests on over 100 crystals, our DFT code's and VASP's mean charges of an element differed by 0.01 e in the median, and by about 0.3 e at most, in perchlorates, where our DFT code's match a calculation with all the electrons."}, "notes": ["Sites are numbered by element in the order of the structure's list, and are given only where an element's atoms differ by 0.05 e or more.", "A Bader charge is not an oxidation state: in a salt it's usually smaller, and in an alloy it also counts how the atoms share the space.", "Our own script averages the atoms' charges, and gives any maximum of the density on a bond between two like atoms of a non-metal or metalloid to those atoms.", "The values leave out spin–orbit coupling.", "The remaining notes are on the crystal's structure and ground state.", "r²SCAN can make the volume of a compound of divalent Eu 5% too small.", "r²SCAN puts europium's filled 4f states too high, so the real gap may be much wider than r²SCAN's.", "The ground state's two gaps alone don't show whether spin–orbit coupling has inverted the bands.", "With spin–orbit coupling a gap in r²SCAN+rVV10 is usually too narrow, unless the bands are inverted, so it needn't be nearer the real one than the gap without.", "r²SCAN+rVV10 can choose the wrong magnetic order, or give one to a crystal that really has none."], "caution": "The crystal's structure or ground state is in some doubt; see the notes after the results.", "structure": {"cell": {"a": 18.599, "b": 4.348, "c": 8.746, "beta": 101.82}, "sites": [["Eu", "2a", 0, 0, 0], ["Ge", "4i", 0.33, 0, 0.66], ["I", "4i", 0.1766, 0, 0.1026], ["I", "4i", 0.1671, 0, 0.5792], ["I", "4i", 0.4978, 0, 0.732]], "relaxed_in": "r²SCAN+rVV10", "starting_structure": "a guess, made by putting other elements into another crystal's structure, and relaxing or resizing it with learned potentials"}, "values": {"mean_charges_e": {"Eu": 1.45, "Ge": 0.76, "I": -0.49}, "charges_of_unlike_sites_e": {"I1": -0.49, "I2": -0.37, "I3": -0.61}, "mean_basin_volumes_Å3": {"Eu": 21.6, "Ge": 19.6, "I": 47.2}}, "ground_state": {"method": "r²SCAN+rVV10", "program": "our DFT code", "energy_above_hull_meV_per_atom": 17, "magnetic_order": "ferromagnetic", "kind_of_order_is_decided_in_this_method": false}, "notes_on_the_results": {"notes": ["The remaining notes are on the crystal's structure and ground state.", "The magnetic order is undecided, since the lowest states are too close to rank with confidence."]}, "run_times": {"this_property": ["Our DFT code, r²SCAN+rVV10 single point with Bader charges (9 atoms, 120 k-points, spin-polarised): 46 s on 16 vCPUs (Intel Xeon)."]}}